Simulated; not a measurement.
{"material": "P4/nmm LaOCl(001) on I-4 ZnAl₂Te₄(100)", "family": "junctions of semiconductors and insulators", "design": {"substrate": "ZnAl2Te4", "film": "LaOCl", "fit": 1}, "method": "One abrupt interface between two stoichiometric slabs in vacuum, at 0 K, with the film strained to the substrate. Indices are on the axes of each space group's standard setting. Each crystal was relaxed beforehand in r²SCAN+rVV10 in VASP. The learned potential PET-MAD ranked its faces and endings, and with D3 chose the arrangement, and but for magnetic metals and some other magnets set the film's thinning and inner displacements and each slab's far face, which DFT holds as they are. r²SCAN+rVV10 in our DFT code (PAW, 480 eV, dipole correction) relaxed up to 6 Å on each side of the interface, and the same atoms of each slab alone, for up to three pairs of endings. The values are those of the pair with the highest work of separation less the cost of its two cuts, which is the potential's less what the bare slabs gain in DFT. Band edges are those of the unstrained bulk crystals in HSE06, plus any spin–orbit shift from r²SCAN in VASP, lined up by the atoms' potentials in each slab's middle, and followed to the interface along any field there.", "check_against_measurements": {"summary": "The valence offsets were compared with published measurements on 103 pairs, whatever face was measured, and the conduction offsets on 40, many of them derived from measured gaps. They were 0.91 and 0.93 eV off (root mean square). Half of the valence offsets were within 0.38 eV, but 19 missed by over 1 eV, and the worst by 3.9 eV. Sorted afterwards, those with a face that is said to be made neutral by a partly filled plane, or with a warning of a field, did no better than predicting no change, and those with a gap of over 6 eV were about 1.2 eV off. The work and the dipole are unchecked. About a fifth of the library was added after this comparison: most of its magnets, ordered alloys and semimetals, every crystal of over 24 atoms, and those with Pr, Nd or a noble gas.", "properties": {"valence offset": {"bar": "missed, with a mean error in a change of 0.92 eV, against a bar of 0.35 and 1.76 for predicting no change", "least_change_taken_as_resolved": "0.95 eV"}, "conduction offset": {"bar": "missed, with a mean error in a change of 0.70 eV, against a bar of 0.35 and 1.42 for predicting no change", "least_change_taken_as_resolved": "0.95 eV"}}}, "known_limit": "Our DFT code often warns that a k-mesh, which is shifted off Γ, lacks the crystal's symmetry. For 107 bulk crystals with that warning, the HSE06 gaps were within 0.1 eV of VASP's. Its effect on the slabs is untested.", "warnings": ["Nothing tests how far the two crystals would react in time, or whether this interface could be grown. Other faces, endings or oxygen contents can give very different values."], "caution": "Some of these results are doubtful; see the notes after them.", "substrate": {"formula": "ZnAl2Te4", "space_group": "I-4", "lattice_lengths_A": [6.006, 6.006, 11.836], "face": "(100)", "cells_in_the_ending": 1, "outer_planes_before_relaxing": "Te₂, ZnAl₂ at 1.6 Å (the cut goes through a plane of Te₄, and leaves it partly filled, with Te₂)", "on_the_relaxed_bare_face": "each element's outermost atom lies at a depth of 0.0 Å for Te, 1.5 Å for Al and 2.0 Å for Zn", "hse06_gap_eV": 2.2, "r2scan_rvv10_gap_without_spin_orbit_coupling_eV": 2.06, "spin_orbit_coupling_included": true, "bare_ionisation_energy_eV": 6.1, "bare_electron_affinity_eV": 3.9}, "film": {"formula": "LaOCl", "space_group": "P4/nmm", "lattice_lengths_A": [4.099, 4.099, 6.889], "face": "(001)", "cells_in_the_ending": 1, "outer_planes_before_relaxing": "Cl, La at 1.3 Å, O₂ at 2.5 Å", "on_the_relaxed_bare_face": "each element's outermost atom lies at a depth of 0.0 Å for Cl, 1.4 Å for La and 2.5 Å for O", "note": "The lattice lengths are the unstrained crystal's, and the bare levels the strained film's.", "hse06_gap_eV": 5.6, "r2scan_rvv10_gap_without_spin_orbit_coupling_eV": 4.47, "spin_orbit_coupling_included": true, "bare_ionisation_energy_eV": 8.02, "bare_electron_affinity_eV": 2.41}, "fit": "4 cells of LaOCl(001) on 1 of ZnAl₂Te₄(100), with [110] along [010], in 71.1 Å² and 114 atoms; the film is strained by +3.6% and +2.1% in the plane and −3.0% along its normal", "values": {"valence_offset_eV": -1.39, "conduction_offset_eV": 2.02, "work_of_separation_J_per_m2": 0.19, "shortest_distance_across_A": 3.66, "interface_dipole_eV": 0.53, "alignment": "straddling (type I), with the lower conduction edge in ZnAl₂Te₄ and the higher valence edge in ZnAl₂Te₄"}, "standard_errors": {}, "definitions": {"valence_offset_eV": "The film's valence edge less the substrate's.", "conduction_offset_eV": "The film's conduction edge less the substrate's.", "work_of_separation_J_per_m2": "The energy to part the interface into two relaxed slabs, with the film still strained.", "shortest_distance_across_A": "The shortest distance between an atom of the substrate and one of the film.", "interface_dipole_eV": "How far joining raises the film's levels against the substrate's, from where a common vacuum level puts them."}, "search": ["the learned potential PET-MAD, with D3's dispersion, relaxed 32 placings, and has a work of separation of 0.22 J/m² for this one", "ZnAl₂Te₄ ends, before relaxing and in one cell of its face, in Te₂, ZnAl₂ at 1.6 Å (the cut goes through a plane of Te₄, and leaves it partly filled, with Te₂)", "LaOCl ends, before relaxing and in one cell of its face, in Cl, La at 1.3 Å, O₂ at 2.5 Å"], "other_endings": [], "bonding": "shortest distance across 3.66 Å (Cl–Te, the film's atom first); contacts within 1.17 times their covalent radii and 0.7 Å of both atoms' shortest: La–Te 2.8 per nm² at 3.66–3.72 Å", "structure": {"cell_A": [[6.006, 0.0, 0.0], [0.0, 11.836, 0.0], [0.0, 0.0, 53.76]], "symbols": "Te Te Zn Al Al Te Te Te Te Zn Al Al Te Te Te Te Zn Al Al Te Te Te Te Zn Al Al Te Te Te Te Zn Al Al Te Te Te Te Zn Al Al Te Te Cl La O O La Cl Cl La O O La Cl Cl La O O La Cl Cl La O O La Cl Cl La O O La Cl Cl La O O La Cl Cl La O O La Cl Cl La O O La Cl Cl La O O La Cl Cl La O O La Cl Cl La O O La Cl Cl La O O La Cl", "substrate_atoms": 42, "positions_from_the_learned_potential_A": [[4.56, 7.34, 7.33], [1.44, 10.41, 7.41], [3.4, 6.43, 9.35], [2.59, 11.36, 9.42], [5.97, 8.82, 8.83], [1.43, 1.6, 10.43], [4.59, 4.35, 10.46], [4.51, 10.21, 10.65], [1.48, 7.56, 10.66], [6.0, 0.03, 12.07], [0.01, 5.9, 12.06], [3.02, 2.97, 12.06], [4.44, 7.49, 13.47], [1.59, 10.27, 13.49], [1.41, 4.35, 13.63], [4.57, 1.57, 13.65], [3.0, 5.92, 15.06], [3.0, 0.0, 15.06], [0.0, 8.88, 15.06], [1.43, 1.57, 16.47], [4.59, 4.35, 16.49], [4.42, 10.27, 16.63], [1.57, 7.49, 16.65], [0.0, 0.0, 18.06], [0.0, 5.92, 18.06], [3.0, 2.96, 18.06], [4.44, 7.49, 19.48], [1.59, 10.27, 19.5], [1.41, 4.35, 19.63], [4.57, 1.57, 19.65], [2.97, 5.97, 21.04], [3.02, 11.81, 21.05], [6.0, 8.89, 21.05], [1.53, 1.63, 22.43], [4.47, 4.31, 22.46], [4.42, 10.25, 22.67], [1.57, 7.54, 22.72], [5.7, 0.43, 23.75], [0.33, 5.5, 23.69], [3.04, 2.9, 24.24], [1.52, 4.46, 25.63], [4.4, 1.34, 25.69], [1.49, 10.4, 46.43], [1.5, 7.45, 45.06], [6.0, 8.93, 43.9], [3.0, 8.93, 43.91], [1.49, 10.41, 42.76], [1.5, 7.45, 41.43], [1.49, 10.4, 39.66], [1.49, 7.45, 38.36], [5.99, 8.93, 37.21], [2.99, 8.93, 37.21], [1.49, 10.41, 36.05], [1.5, 7.45, 34.75], [1.49, 10.4, 32.98], [1.49, 7.45, 31.67], [6.0, 8.93, 30.54], [2.99, 8.93, 30.53], [1.49, 10.39, 29.36], [1.49, 7.54, 27.96], [1.49, 4.48, 46.43], [1.5, 1.53, 45.06], [6.0, 3.01, 43.9], [3.0, 3.01, 43.91], [1.49, 4.49, 42.76], [1.5, 1.53, 41.43], [1.49, 4.49, 39.66], [1.49, 1.53, 38.36], [5.99, 3.01, 37.21], [2.99, 3.01, 37.21], [1.49, 4.49, 36.05], [1.5, 1.53, 34.75], [1.49, 4.49, 32.98], [1.5, 1.53, 31.6], [6.0, 3.02, 30.48], [3.0, 3.01, 30.48], [1.5, 4.52, 29.33], [1.48, 1.44, 28.05], [4.49, 1.52, 46.43], [4.5, 10.41, 45.06], [3.0, 0.05, 43.9], [6.0, 0.05, 43.91], [4.5, 1.53, 42.76], [4.5, 10.41, 41.43], [4.5, 1.53, 39.66], [4.5, 10.41, 38.36], [2.99, 0.05, 37.21], [6.0, 0.05, 37.21], [4.49, 1.53, 36.05], [4.5, 10.41, 34.75], [4.5, 1.53, 32.98], [4.5, 10.41, 31.65], [3.01, 0.04, 30.49], [5.99, 0.04, 30.5], [4.5, 1.53, 29.3], [4.52, 10.24, 27.96], [4.49, 7.44, 46.43], [4.5, 4.49, 45.06], [3.0, 5.97, 43.9], [6.0, 5.97, 43.91], [4.5, 7.45, 42.76], [4.5, 4.49, 41.43], [4.5, 7.45, 39.66], [4.5, 4.49, 38.36], [2.99, 5.97, 37.21], [6.0, 5.97, 37.21], [4.49, 7.45, 36.05], [4.5, 4.49, 34.75], [4.5, 7.45, 32.98], [4.5, 4.48, 31.62], [2.98, 5.97, 30.51], [0.0, 5.98, 30.51], [4.5, 7.47, 29.36], [4.48, 4.61, 28.01]], "relaxed_positions_A": [[4.56, 7.34, 7.33], [1.44, 10.41, 7.41], [3.4, 6.43, 9.35], [2.59, 11.36, 9.42], [5.97, 8.82, 8.83], [1.43, 1.6, 10.43], [4.59, 4.35, 10.46], [4.51, 10.21, 10.65], [1.48, 7.56, 10.66], [6.0, 0.03, 12.07], [0.01, 5.9, 12.06], [3.02, 2.97, 12.06], [4.44, 7.49, 13.47], [1.59, 10.27, 13.49], [1.41, 4.35, 13.63], [4.57, 1.57, 13.65], [3.0, 5.92, 15.06], [3.0, 0.0, 15.06], [0.0, 8.88, 15.06], [1.43, 1.57, 16.47], [4.59, 4.35, 16.49], [4.42, 10.27, 16.63], [1.57, 7.49, 16.65], [0.0, 0.0, 18.06], [0.0, 5.92, 18.06], [3.0, 2.96, 18.06], [4.44, 7.49, 19.48], [1.59, 10.27, 19.5], [1.41, 4.35, 19.63], [4.57, 1.57, 19.65], [2.98, 5.97, 21.06], [3.01, 11.81, 21.07], [6.0, 8.89, 21.06], [1.53, 1.64, 22.42], [4.47, 4.31, 22.46], [4.43, 10.25, 22.68], [1.56, 7.54, 22.72], [5.7, 0.47, 23.78], [0.34, 5.48, 23.72], [3.04, 2.89, 24.26], [1.55, 4.49, 25.65], [4.34, 1.27, 25.71], [1.49, 10.4, 46.44], [1.5, 7.45, 45.06], [6.0, 8.93, 43.91], [3.0, 8.93, 43.91], [1.49, 10.41, 42.77], [1.5, 7.45, 41.44], [1.5, 10.41, 39.67], [1.49, 7.45, 38.37], [6.0, 8.93, 37.21], [2.99, 8.93, 37.21], [1.49, 10.41, 36.06], [1.5, 7.45, 34.76], [1.5, 10.41, 32.99], [1.5, 7.45, 31.71], [6.0, 8.93, 30.56], [2.99, 8.93, 30.55], [1.49, 10.39, 29.39], [1.46, 7.52, 27.99], [1.49, 4.49, 46.44], [1.5, 1.54, 45.06], [6.0, 3.01, 43.91], [3.0, 3.01, 43.91], [1.49, 4.49, 42.77], [1.5, 1.53, 41.44], [1.5, 4.49, 39.67], [1.49, 1.53, 38.37], [6.0, 3.01, 37.21], [2.99, 3.01, 37.21], [1.49, 4.49, 36.06], [1.5, 1.53, 34.76], [1.5, 4.49, 32.99], [1.5, 1.53, 31.66], [6.0, 3.01, 30.51], [3.0, 3.01, 30.51], [1.49, 4.51, 29.38], [1.49, 1.47, 28.05], [4.5, 1.53, 46.44], [4.5, 10.41, 45.06], [3.0, 0.05, 43.91], [6.0, 0.05, 43.91], [4.5, 1.53, 42.77], [4.5, 10.41, 41.44], [4.5, 1.53, 39.67], [4.5, 10.41, 38.37], [2.99, 0.05, 37.21], [6.0, 0.05, 37.21], [4.5, 1.53, 36.06], [4.5, 10.41, 34.76], [4.5, 1.53, 32.99], [4.5, 10.41, 31.69], [3.01, 0.04, 30.52], [5.99, 0.04, 30.52], [4.5, 1.52, 29.36], [4.54, 10.27, 28.0], [4.5, 7.44, 46.44], [4.5, 4.5, 45.06], [3.0, 5.97, 43.91], [6.0, 5.97, 43.91], [4.5, 7.45, 42.77], [4.5, 4.49, 41.44], [4.5, 7.45, 39.67], [4.5, 4.49, 38.37], [2.99, 5.97, 37.21], [6.0, 5.97, 37.21], [4.5, 7.45, 36.06], [4.5, 4.49, 34.76], [4.5, 7.45, 32.99], [4.5, 4.49, 31.68], [2.99, 5.97, 30.53], [0.0, 5.97, 30.54], [4.5, 7.46, 29.39], [4.49, 4.6, 28.02]], "largest_force_eV_per_A": 0.049}, "notes_on_the_results": {"warnings": ["ZnAl₂Te₄'s bare levels, and so the dipole, are those of its partly filled plane, and may be far from a real surface's. So may the line-up, where the crystals hardly bond."]}, "run_times": ["structure search with the learned potential PET-MAD and D3 (114 atoms): 188 s on 16 vCPUs (AMD EPYC).", "r²SCAN+rVV10 potentials and edges of a bulk crystal in our DFT code, 2 runs (6 to 7 atoms): 6 to 11 s each on 16 vCPUs (AMD EPYC, Intel Xeon).", "HSE06 band edges of a bulk crystal in our DFT code, 2 runs (6 to 7 atoms): 8 to 9 s each on 16 vCPUs (AMD EPYC).", "r²SCAN+rVV10 relaxation of a slab in our DFT code, 3 runs (42 to 114 atoms): 90 to 1,500 s each on 16 vCPUs (Intel Xeon).", "r²SCAN+rVV10 single point of a slab in our DFT code, 3 runs (42 to 114 atoms): 42 to 187 s each on 16 vCPUs (Intel Xeon)."]}